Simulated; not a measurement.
{"title": "Diffusion of Fe through ZrSi₂, as an interstitial", "series": ["Fe in silicides, between the sites", "Guests in ZrSi₂, between the sites"], "method": "Plane-wave PAW DFT in our DFT code, in a neutral periodic cell of the ideal crystal, of fixed size, at 0 K, with no zero-point energy or spin–orbit coupling. The learned potentials PET-MAD-S 1.6 and PET-OMat-S 1.0 proposed starting structures, and give none of the values. r²SCAN relaxed them with quicker settings: a 2×2×2 k-mesh, a smearing of 0.2 eV, coarser grids, larger cores for a host's late metals, and plane waves that fade out around 390 eV. r²SCAN's energies are single points at those structures, on a 5×5×5 mesh (interpolated from a coarser one) with that cutoff at 510 eV and a search for lower electronic and magnetic states, and are extrapolated from a smearing of 0.1 eV to none. PBEsol, RPBE and optB86b-vdW gave single points on the coarse mesh, with spin only where r²SCAN has moments and with those structures stretched to each one's own lattice, and take r²SCAN's correction for the mesh.", "search": "As the barrier was high, each potential led a search of its own. In the one that is kept, the potential found 18 forms and tried 100 paths between them. Over both, r²SCAN made 45 relaxations, screened the saddles that could matter by single points, and made 30 climbing-image elastic bands, from bent starts. No saddle's vibrations were calculated. The search lets the guest push out a host atom that stays near, but adds no other defect to the ideal crystal. This is diffusion through the perfect lattice, while in a real film grain boundaries are often much faster.", "definitions": "The migration barrier is the highest saddle of the lowest path found on which the guest can travel without end, over the defect's lowest form. The highest saddle over the guest's own element is the solution energy plus the barrier. The guest comes from body-centred cubic Fe, whose atoms' moments, in μB, are 2.6 in r²SCAN, 2.1 in PBEsol, 2.2 in RPBE and 2.1 in optB86b-vdW. A relaxation volume is by how much the defect would swell the crystal at a fixed shape (which the bulk modulus also assumes), and directions are on the conventional cell's three axes.", "known_errors": "Interstitials' barriers in compounds haven't been checked against measurements. In tests, a final mesh 1.6 times as dense moved 9 barriers by 0.01 eV on average (0.4% of their size, and 0.03 eV at most), and 21 vacancies' formation energies by 0.03 eV on average (1.4% of their size, and 0.13 eV at most). Cells of twice the size moved 14 barriers by 0.09 eV on average (3.0% of their size, and 0.39 eV at most), and 12 vacancies' formation energies by 0.07 eV on average (2.3% of their size, and 0.29 eV at most). VASP in our DFT code's place moved 7 barriers by 0.01 eV on average (0.3% of their size, and 0.02 eV at most), and 4 vacancies' formation energies by 0.01 eV on average (0.3% of their size, and 0.02 eV at most). The search can miss a lower path or form. Of 53 routes that a test searched again, twice as hard and with other potentials, 4 ended with a saddle or a resting form over 0.1 eV lower, and 2 with one that much higher, by up to 23% of the barrier. ", "host": {"name": "ZrSi₂", "structure": "ZrSi₂ type (C49)", "space_group": "Cmcm (63)", "r²SCAN lattice constants, Å": [3.688, 14.868, 3.666], "r²SCAN bulk modulus, GPa": 133, "supercell": "120 sites, at least 13.93 Å from their images", "formation energy, eV per atom": {"r²SCAN": -0.66, "PBEsol": -0.76, "RPBE": -0.63, "optB86b-vdW": -0.67}, "r²SCAN mean Bader charges, e": {"Zr": 1.44, "Si": -0.72}, "r²SCAN chemical potentials, in eV from the pure elements'": {"Zr-rich (where Si vacancies cost nothing)": {"Zr": -0.4, "Si": -0.79}, "Si-rich": {"Zr": -1.99, "Si": 0.0}}}, "values": {"migration barrier, eV": {"r²SCAN": 3.85, "PBEsol": 4.01, "RPBE": 3.7, "optB86b-vdW": 3.92}, "solution energy, eV": {"r²SCAN": -0.67, "PBEsol": -1.17, "RPBE": -0.93, "optB86b-vdW": -1.02}, "highest saddle over the guest's own element, eV": {"r²SCAN": 3.18, "PBEsol": 2.84, "RPBE": 2.76, "optB86b-vdW": 2.89}, "directions": "That barrier is for travel within the (0 1 0) plane or any equivalent.", "migration barrier in all three dimensions (an upper bound), eV": {"r²SCAN": 5.43, "PBEsol": 5.35, "RPBE": 5.09, "optB86b-vdW": 5.08}, "agreement": "r²SCAN, PBEsol, RPBE and optB86b-vdW put the migration barrier from 3.70 to 4.01 eV, a spread of 8% of r²SCAN's value."}, "rates": {"about": "Each is log₁₀ of a rate in s⁻¹, as ν exp(−E/kT) with that functional's energy. ν is 5.2 THz, the frequency in a sine-shaped well of the limiting hop's r²SCAN height, length and mass. That leaves out the entropy and the number of equivalent hops, which can add two or more decades, and an error of 0.1 eV is 0.75 decades at 400 °C.", "one interstitial's passages over the highest saddle": {"100 °C": {"r²SCAN": -39.2, "PBEsol": -41.4, "RPBE": -37.2, "optB86b-vdW": -40.2}, "400 °C": {"r²SCAN": -16.1, "PBEsol": -17.3, "RPBE": -15.0, "optB86b-vdW": -16.6}, "800 °C": {"r²SCAN": -5.4, "PBEsol": -6.1, "RPBE": -4.6, "optB86b-vdW": -5.7}}}, "the lowest form, in r²SCAN": {"form": "The guest lies off the sites, 2.0 Å from the nearest.", "guest's nearest atoms' distances, Å": {"Si": [2.2, 2.2, 2.2, 2.2, 2.21]}, "guest's Bader charge, e": -1.09, "guest's Bader volume, Å³": 13.3, "guest's moment, μB": 0.0, "relaxation volume, Å³": 8.5, "atoms around the guest (x y z from it, Å)": "Si 0.00 0.83 2.04; Si 0.00 0.83 -2.04; Si 2.03 0.84 0.00; Si -2.03 0.84 0.00; Si 0.00 -2.21 0.00; Zr 0.00 2.93 0.00; Zr -1.86 -1.35 1.86; Zr 1.86 -1.35 1.86; Zr -1.86 -1.35 -1.86; Zr 1.86 -1.35 -1.86"}, "the highest saddle, in r²SCAN": {"on a hop in which": "an atom of Si moves 1.5 Å", "guest's nearest atoms' distances, Å": {"Si": [2.19, 2.23, 2.41, 2.51, 2.58], "Zr": [2.75, 2.83, 2.84]}, "guest's Bader charge, e": -0.51, "guest's Bader volume, Å³": 13.5, "guest's moment, μB": 1.45, "relaxation volume, Å³": 12.9, "guest's moment in the other methods, μB": {"PBEsol": 0.0, "RPBE": 0.45, "optB86b-vdW": 0.0}, "atoms around the guest (x y z from it, Å)": "Si -0.28 -1.04 1.90; Si -1.97 0.37 0.97; Si 1.68 -0.10 -1.72; Si -1.84 -0.12 -1.70; Si 1.86 -0.02 1.78; Zr -0.14 2.07 -1.80; Zr 1.70 -2.26 0.11; Zr -0.11 2.05 1.96; Zr -1.98 -2.31 0.08; Si 1.70 2.71 0.08; Si -1.96 2.88 0.08; Si -0.12 -3.02 -1.75"}, "path": {"about": "Energies here are r²SCAN's with the quicker settings, over form A, which is the lowest with the final ones. These hops can be repeated without end, and each round advances the guest by 3.67 Å along [0 0 1] on average.", "forms": {"A": {"energy, eV": 0.0, "form": "The guest lies off the sites, 2.0 Å from the nearest."}, "B": {"energy, eV": 3.49, "form": "The guest is on a site of Si, 0.25 Å from its centre. An atom of Si lies off the sites, 2.2 Å from the guest."}, "C": {"energy, eV": 3.76, "form": "The guest is on a site of Si, 0.22 Å from its centre. Empty or shared site: Si (2.8 Å from the guest). An atom of Si lies off the sites, 2.17 Å from the guest. An atom of Si lies off the sites, 2.17 Å from the guest."}, "D": {"energy, eV": 3.56, "form": "The guest is on a site of Si, 0.23 Å from its centre. An atom of Si lies off the sites, 2.19 Å from the guest."}}, "hops": [{"from": "A", "to": "B", "in which": "the guest moves 2.07 Å and an atom of Si moves 1.88 Å", "top, eV": 3.76}, {"from": "B", "to": "C", "in which": "an atom of Si moves 1.5 Å", "top, eV": 3.85}, {"from": "C", "to": "D", "in which": "an atom of Si moves 1.47 Å", "top, eV": 3.84}, {"from": "D", "to": "C", "in which": "an atom of Si moves 1.47 Å", "top, eV": 3.84}, {"from": "C", "to": "B", "in which": "an atom of Si moves 1.5 Å", "top, eV": 3.85}, {"from": "B", "to": "A", "in which": "the guest moves 2.07 Å and an atom of Si moves 1.88 Å", "top, eV": 3.76}]}, "run_times": ["r²SCAN relaxation of the perfect supercell, in our DFT code (120 atoms): 83 s on 16 vCPUs (AMD EPYC).", "r²SCAN single points at the full cutoff, on the fine mesh with a search for lower electronic states, and on the coarse mesh, in our DFT code, 8 runs (120 to 121 atoms): 28 to 38 s each on one H100.", "single points in PBEsol, RPBE, optB86b-vdW, in our DFT code, 2 runs (120 to 121 atoms): 12 to 146 s each on one H100.", "relaxations of a reference crystal or molecule in each functional, in our DFT code, 8 runs (2 to 8 atoms): 6 to 105 s each on 8 vCPUs (AMD EPYC, AMD EPYC 9755).", "a search for forms and paths with the learned potential PET-MAD-S 1.6, which only proposes structures, 2 runs (121 atoms): 2,261 to 2,289 s each on 8 vCPUs (AMD EPYC).", "a stretch of the search for the lowest path, which is many r²SCAN relaxations and elastic bands, in our DFT code, 2 runs (121 atoms): 1,106 to 1,349 s each on one H100.", "a search for forms and paths with the learned potential PET-OMat-S 1.0, which only proposes structures (121 atoms): 776 s on 8 vCPUs (AMD EPYC)."]}